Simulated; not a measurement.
{"formula": "Ba3Ca(CN2)N2", "space_group": "Pnma", "property": "band gap", "method": {"name": "HSE06, without phonons or spin–orbit coupling, but for the values that name the coupling", "program": "dft", "known_error": "In our tests on 150 semiconductors to which it gave 1 to 4 eV, HSE06 missed the measured gap by 0.3 eV on average, and was up to about 1 eV too narrow in ionic ones."}, "notes": ["Coordinates of k are in the reciprocal axes of the conventional cell."], "values": {"band_gap_eV": 2.29, "gap_type": "indirect, but nearly direct", "valence_top_at": "zone-boundary point k = (0, 0.5, 0)", "conduction_bottom_at": "Γ", "least_direct_gap_eV": 2.32, "least_direct_gap_at": "Γ", "band_gap_with_spin_orbit_eV": 2.27}, "structure": {"cell": {"a": 12.72, "b": 3.935, "c": 14.876}, "sites": [["Ba", "4c", 0.1011, 0.25, 0.1038], ["Ba", "4c", 0.1226, 0.25, 0.5373], ["Ba", "4c", 0.3369, 0.25, 0.253], ["Ca", "4c", 0.4027, 0.25, 0.8202], ["C", "4c", 0.1649, 0.25, 0.9132], ["N", "4c", 0.0717, 0.25, 0.891], ["N", "4c", 0.2578, 0.25, 0.937], ["N", "4c", 0.2947, 0.25, 0.6865], ["N", "4c", 0.4963, 0.25, 0.1317]], "relaxed_in": "r²SCAN", "starting_structure": "a guess, made by putting other elements into another crystal's structure, and relaxing or resizing it with learned potentials"}, "ground_state": {"method": "r²SCAN", "program": "dft", "energy_above_hull_meV_per_atom": 1, "band_gap_eV": 1.61, "magnetic_order": "none"}, "notes_on_the_results": {"notes": ["The gap with spin–orbit coupling is HSE06's, less the 0.02 eV that the coupling takes from the gap in r²SCAN on this structure."]}, "run_times": {"this_property": ["HSE06 single point with band energies (36 atoms, 12 k-points, bands at 8 k-points): 36 s on 32 vCPUs (AMD EPYC).", "r²SCAN+SOC single point with band energies (36 atoms, 12 k-points, with a search for the band edges over many further k-points): 84 s on 16 vCPUs (AMD EPYC).", "Together these used 42 vCPU-minutes.", "Of these, the runs added for a study of the band edges with spin–orbit coupling (methods run: r²SCAN+SOC) used 22 vCPU-minutes.", "A calculation may also rest on runs that weren't added for it."]}}